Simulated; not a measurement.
{"material": "amorphous Si₄₉Sr₄₄Ti₇ oxynitride with 14% N", "family": "silicate, aluminate and oxynitride glasses", "design": {"Al": 0, "Mg": 0, "Sr": 44, "La": 0, "Y": 0, "Sc": 0, "Ta": 0, "Ti": 7, "nitrogen": 14}, "nominal_atomic_percent": {"Si": 19.93, "Sr": 17.9, "Ti": 2.85, "O": 51.01, "N": 8.3}, "method": "One small cell of this glass, which a learned potential quenched from the melt. r²SCAN in the DFT code relaxed the atoms without spin, in a cell whose volume the potential had set, and HSE06 was run on the result. A gap lies between a cell's highest filled and lowest empty levels at Γ, so tail and defect states count. The formation energy is from the elements' crystals and O₂ and N₂ molecules, with no correction. The quench is many orders of magnitude faster than any real melt's, and the glass has no hydrogen or pores, so a deposited film may be denser or lighter. This composition may crystallise, unmix or lose nitrogen when it is really melted.", "check_against_measurements": "None of these values has been checked against measurements.", "atoms_in_the_cell": {"N": 6, "O": 41, "Si": 16, "Sr": 14, "Ti": 2}, "shows_crystalline_order": false, "formation_energy_ev_per_atom": -2.894, "r2scan_gap_ev": 3.06, "hse06_gap_ev": 4.315, "relaxation": {"converged": true, "steps": 8, "energy_change_ev": -0.126, "largest_force_left_ev_per_angstrom": 0.039}, "structure_from_the_learned_potential": {"cubic_cell_side_angstrom": 10.565, "positions_angstrom": {"N": [[9.936, 3.308, 3.173], [8.015, 8.444, 8.33], [6.312, 6.671, 8.063], [9.168, 1.621, 0.889], [0.785, 5.754, 3.141], [4.638, 4.832, 6.713]], "O": [[6.081, 9.082, 6.323], [7.771, 7.223, 5.809], [4.702, 0.834, 4.935], [1.058, 7.347, 5.393], [7.316, 2.642, 7.03], [4.739, 0.551, 0.905], [1.654, 5.575, 10.516], [5.938, 3.279, 0.797], [9.714, 2.702, 8.033], [8.09, 9.626, 1.565], [2.368, 8.231, 0.125], [3.056, 7.185, 3.602], [4.776, 10.1, 8.997], [8.965, 4.342, 0.78], [8.569, 0.362, 7.473], [7.605, 6.939, 0.047], [2.562, 0.486, 10.002], [9.455, 1.955, 5.5], [8.803, 0.735, 3.419], [0.122, 10.09, 1.958], [2.362, 0.088, 6.168], [8.889, 5.716, 8.555], [4.856, 8.791, 2.45], [4.429, 3.893, 4.072], [4.655, 2.139, 9.317], [0.817, 3.205, 0.927], [8.618, 5.884, 3.134], [0.009, 9.611, 8.768], [4.351, 6.475, 1.315], [9.708, 5.247, 5.295], [1.637, 3.408, 8.961], [9.451, 8.347, 3.856], [5.764, 6.628, 3.572], [2.346, 1.12, 3.727], [3.3, 3.62, 0.542], [5.116, 4.739, 9.425], [2.346, 5.075, 5.233], [7.374, 2.946, 3.965], [3.64, 6.696, 8.64], [2.97, 2.669, 5.842], [9.817, 8.875, 6.39]], "Si": [[9.895, 5.032, 3.634], [3.724, 4.134, 5.525], [4.496, 7.248, 2.802], [1.812, 3.965, 10.413], [9.3, 9.452, 7.825], [4.74, 3.43, 10.324], [9.746, 3.105, 1.41], [6.913, 7.941, 7.042], [8.761, 1.946, 7.0], [3.13, 1.126, 5.188], [1.812, 6.371, 4.317], [9.203, 0.22, 1.827], [4.88, 5.718, 8.077], [7.834, 6.829, 9.011], [4.148, 0.677, 9.972], [8.819, 2.284, 4.001]], "Sr": [[2.424, 9.17, 8.15], [6.932, 8.889, 3.939], [2.091, 3.457, 3.058], [0.391, 4.71, 7.369], [6.823, 5.33, 1.731], [6.822, 4.931, 5.343], [9.853, 7.516, 1.539], [7.797, 3.607, 9.406], [5.484, 1.935, 2.889], [0.344, 10.269, 4.628], [0.372, 1.269, 9.616], [5.707, 0.77, 7.096], [6.228, 9.061, 0.221], [2.654, 10.006, 1.809]], "Ti": [[3.117, 6.714, 10.46], [9.64, 7.334, 5.244]]}}, "structure_relaxed_by_dft": {"cubic_cell_side_angstrom": 10.565, "positions_angstrom": {"N": [[9.926, 3.328, 3.175], [8.012, 8.448, 8.31], [6.328, 6.657, 8.027], [9.197, 1.597, 0.916], [0.757, 5.783, 3.121], [4.626, 4.86, 6.684]], "O": [[6.054, 9.079, 6.313], [7.788, 7.254, 5.802], [4.703, 0.862, 4.915], [1.067, 7.338, 5.407], [7.299, 2.606, 7.063], [4.713, 0.573, 0.912], [1.573, 5.585, 10.52], [5.915, 3.278, 0.787], [9.697, 2.719, 8.056], [8.087, 9.632, 1.605], [2.405, 8.204, 0.103], [3.041, 7.207, 3.6], [4.77, 10.108, 9.009], [8.984, 4.333, 0.763], [8.621, 0.364, 7.491], [7.582, 6.95, 0.028], [2.541, 0.467, 10.009], [9.471, 1.982, 5.535], [8.889, 0.729, 3.455], [0.137, 10.026, 1.969], [2.403, 0.104, 6.197], [8.913, 5.729, 8.561], [4.838, 8.782, 2.425], [4.461, 3.897, 4.073], [4.61, 2.136, 9.314], [0.827, 3.187, 0.921], [8.586, 5.858, 3.116], [0.005, 9.581, 8.811], [4.31, 6.449, 1.336], [9.71, 5.265, 5.291], [1.646, 3.421, 8.959], [9.462, 8.339, 3.862], [5.743, 6.629, 3.572], [2.338, 1.106, 3.727], [3.296, 3.686, 0.516], [5.161, 4.718, 9.396], [2.352, 5.068, 5.161], [7.386, 2.9, 4.011], [3.657, 6.688, 8.68], [2.964, 2.684, 5.81], [9.847, 8.885, 6.4]], "Si": [[9.88, 5.051, 3.643], [3.719, 4.142, 5.504], [4.479, 7.251, 2.799], [1.79, 3.978, 10.411], [9.32, 9.443, 7.836], [4.731, 3.434, 10.303], [9.751, 3.102, 1.416], [6.908, 7.954, 7.028], [8.757, 1.947, 7.02], [3.132, 1.131, 5.179], [1.795, 6.385, 4.303], [9.237, 0.192, 1.86], [4.884, 5.713, 8.068], [7.837, 6.838, 8.999], [4.13, 0.676, 9.977], [8.846, 2.28, 4.027]], "Sr": [[2.459, 9.163, 8.166], [6.909, 8.843, 3.948], [2.105, 3.474, 3.053], [0.38, 4.722, 7.391], [6.802, 5.331, 1.7], [6.804, 4.938, 5.304], [9.85, 7.476, 1.508], [7.801, 3.62, 9.396], [5.507, 1.938, 2.88], [0.392, 10.258, 4.652], [0.371, 1.277, 9.589], [5.676, 0.775, 7.087], [6.223, 9.094, 0.223], [2.647, 10.003, 1.806]], "Ti": [[3.086, 6.664, 10.486], [9.639, 7.363, 5.265]]}}, "run_times": ["a learned potential's quench at 7 K/ps in LAMMPS, 4 melts to a run, 4 runs (396 to 403 atoms): 2,949 to 2,991 s each on 4 vCPUs (AMD EPYC).", "a learned potential's quench of 6 small cells in LAMMPS (79 atoms): 155 s on 4 vCPUs (AMD EPYC).", "r²SCAN relaxation, 6 runs (76 to 81 atoms): 39 to 155 s each on 16 vCPUs (Intel Xeon).", "r²SCAN single point, 6 runs (76 to 81 atoms): 8 to 18 s each on 16 vCPUs (Intel Xeon).", "HSE06 single point, 6 runs (76 to 81 atoms): 21 to 33 s each on 16 vCPUs (Intel Xeon)."]}